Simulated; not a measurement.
{"formula": "FrAgNpSe3", "space_group": "Cmcm", "property": "effective masses", "method": {"name": "r²SCAN+rVV10 without spin–orbit coupling or phonons, as the bare bands' conductivity masses, averaged over each edge's carriers at 300 K", "program": "The DFT code and BoltzTraP2 26.3.1", "known_error": "We have no test on magnets or on bands as narrow as its electrons', whose masses depend strongly on the functional, and whose real carriers often hop as small polarons."}, "notes": ["A carrier's mass is the harmonic mean over directions.", "The distance to the next band is the least at one k-point, among the states within 0.1 eV of the edge.", "The masses are averaged over magnetic domains.", "The moments are held in their order, which a real crystal may have lost at 300 K. Another order, even of nearly the same energy, can halve or double a heavy mass.", "Values are capped at 50 mₑ. A heavier mass is only rough, and the interpolation's noise can make it far too light.", "In reality an actinide's 5f bands are much changed by spin–orbit coupling and by correlation, which are left out, so the figures for any edge that is made of them are only a rough guide.", "The remaining notes are on the crystal's structure and ground state.", "Nearly all the compounds of Fr from which the hull is built are copies of like elements' compounds, so a missing competing phase is likelier than usual.", "A partly filled 5f shell has several states in r²SCAN, and a calculation can end in one that is up to 0.1 eV per atom above the lowest, with another gap and another ranking of the magnetic orders.", "The ground state's moments on neptunium are the spins alone, without the orbital moments that spin–orbit coupling brings. The real moments on neptunium, and their order, may be quite different, or they may vanish.", "r²SCAN puts the filled 5f levels of neptunium too high and the empty ones too low, so the real gap may be much wider than r²SCAN's.", "With spin–orbit coupling a gap in r²SCAN+rVV10 is usually too narrow, so it needn't be nearer the real one than the gap without.", "r²SCAN+rVV10 can choose the wrong magnetic order, or give one to a crystal that really has none."], "caution": "Some of these results are doubtful; see the notes after them.", "structure": {"cell": {"a": 4.241, "b": 15.947, "c": 10.857}, "sites": [["Fr", "4c", 0, 0.255, 0.25], ["Ag", "4c", 0, 0.5418, 0.25], ["Np", "4a", 0, 0, 0], ["Se", "4c", 0, 0.9429, 0.25], ["Se", "8f", 0, 0.3821, 0.5389]], "relaxed_in": "r²SCAN+rVV10", "starting_structure": "a guess, made by putting other elements into another crystal's structure, with its cell estimated from like compounds, by learned potentials and a fit to DFT's volumes"}, "values": {"electron_mass_mₑ": 4.7, "electron_masses_by_direction_mₑ": {"along c": 2.6, "along a": 4.2, "along b": "over 50"}, "electron_density_of_states_mass_mₑ": 7.5, "effective_density_of_conduction_states_at_300_K_per_cm3": 5.2e+20, "distance_to_the_next_conduction_band_of_its_spin_eV": 0.0, "hole_mass_mₑ": 2.5, "hole_masses_by_direction_mₑ": {"along a": 1.1, "along c": 3.2, "along b": 27}, "hole_density_of_states_mass_mₑ": 3.0, "effective_density_of_valence_states_at_300_K_per_cm3": 1.3e+20, "distance_to_the_next_valence_band_of_its_spin_eV": 0.01}, "ground_state": {"method": "r²SCAN+rVV10", "program": "dft", "energy_above_hull_meV_per_atom": 0, "magnetic_order": "antiferromagnetic"}, "notes_on_the_results": {"notes": ["Electrons: 2.63 mₑ along c, 4.18 along a and 81 along b, with a harmonic mean of 4.75. Their density-of-states mass, with all bands and valleys, is 7.51 mₑ. At the edge's own wavevector, the next band of its spin lies 0.08 eV higher. Among the states within 0.1 eV of the edge, that vertical distance falls to zero.", "The gap of these bands, 0.99 eV, is well under HSE06's, 1.81, so their edges may be other states than the real ones, or have other shapes.", "The magnetic cell is twice as large as the crystal's primitive cell. That folds the bands, so the next band can be the same one, brought from another wavevector.", "The remaining notes are on the crystal's structure and ground state.", "The ground state's band edges weren't searched for again with spin–orbit coupling, so its gap with that may be too wide."]}, "run_times": {"this_property": ["r²SCAN+rVV10 single point with band energies, 9 runs (24 atoms, 60 k-points, spin-polarised): from 3.0 min (bands at 1 k-point) to 11 min (bands at 256 k-points) on 16 vCPUs, summing to 67 min.", "BoltzTraP2, band interpolation and Boltzmann transport (24 atoms, 32 bands, 510 irreducible k-points): 14 s on 4 vCPUs (AMD EPYC).", "Together these used 18 vCPU-hours."]}}